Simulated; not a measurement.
{"formula": "La3MnGa3", "space_group": "C2/m", "property": "orbital make-up of the electronic states", "method": {"name": "r²SCAN, with Löwdin's projections of the states", "program": "our DFT code", "known_error": "In our tests on 61 crystals, our DFT code and VASP agreed within 0.05 eV on a centre and 1 point on a share nine times in ten, but another choice of orbitals often changes a share by 10 to 60% of itself, and typically moves a centre by 0.1 eV, or by 0.3 for an early metal's d and 0.7 for a metal's p."}, "notes": ["Our DFT code projects the states on free atoms' orbitals, made orthogonal by Löwdin's method, and our own script averages over energy, so counts and shares are approximate.", "A shell's centre is the mean energy of the middle 80% of its filled states, over all its element's atoms, and its marks are the means around their 10% and 90% points. Its count includes its share of the bonds, so a formally empty shell has one too.", "Energies are from the Fermi level, and states are counted down to −12 eV, or −17 for La 5d, Ga 4s and Ga 4p. A shell may have gaps between its marks, so its centre is a mean and needn't be a level. Weight in a distant band can pull a mark far out, and the centre too.", "Densities of states are of both spins, and are converged to about 5%, except beside narrow peaks and in dips. Those at the Fermi level are averaged over about 0.1 eV, so beside a steep edge they take in its tail.", "The rest of the states lies in shells that aren't named, such as most elements' outer s, or in no orbital, as between the atoms. Most metals' empty p shells aren't projected on, so their neighbours' counts and shares take in part of that weight.", "The d shell of La is wide enough to take in part of the neighbours' states, so its weight in the filled states and at the Fermi level can be too high.", "The f shell of La is empty in the free atom, so its count is mixed in from other states, and its weight in the filled states and at the Fermi level depends much on the projection.", "The remaining notes are on the crystal's structure and ground state.", "r²SCAN can give a metal moments that are too large, or that the real one lacks, and can choose the wrong order."], "caution": "The crystal's structure or ground state is in some doubt; see the notes after the results.", "structure": {"cell": {"a": 11.33, "b": 4.593, "c": 14.919, "beta": 111.18}, "sites": [["La", "4i", 0.0301, 0, 0.3796], ["La", "4i", 0.0969, 0, 0.9182], ["La", "4i", 0.2546, 0, 0.2269], ["Mn", "4i", 0.2552, 0, 0.5896], ["Ga", "4i", 0.3728, 0, 0.459], ["Ga", "4i", 0.3928, 0, 0.9261], ["Ga", "4i", 0.4404, 0, 0.7648]], "relaxed_in": "r²SCAN", "starting_structure": "a guess, made by putting other elements into a known structure and scaling its cell"}, "values": {"filled_shells": {"La 5d": {"electrons_per_atom": 2.1, "centre_eV": -1.54, "lower_mark_eV": -5.5, "upper_mark_eV": -0.2}, "La 4f": {"electrons_per_atom": 0.1, "centre_eV": -0.98, "lower_mark_eV": -3.7, "upper_mark_eV": -0.2}, "Mn 3d": {"electrons_per_atom": 5.4, "centre_eV": -3.25, "lower_mark_eV": -3.8, "upper_mark_eV": -1.3}, "Ga 4s": {"electrons_per_atom": 1.2, "centre_eV": -5.99, "lower_mark_eV": -7.4, "upper_mark_eV": -3.1}, "Ga 4p": {"electrons_per_atom": 2.3, "centre_eV": -1.52, "lower_mark_eV": -4.7, "upper_mark_eV": -0.3}}, "states_at_the_fermi_level_per_eV_per_atom": 0.66, "mean_states_per_eV_per_atom_in_ranges_from_the_fermi_level": {"−1.5 to 0 eV": 0.93, "−0.3 to 0 eV": 0.85, "0 to 0.3 eV": 0.55, "0 to 1.5 eV": 0.81}, "shares_at_the_fermi_level_percent": {"La 5d": 53, "Ga 4p": 27, "Mn 3d": 7, "La 4f": 5, "Ga 4s": 1, "the rest": 7}, "states_at_the_fermi_level_per_eV_per_atom_of_its_element": {"La 5d": 0.81, "La 4f": 0.075, "Mn 3d": 0.33, "Ga 4s": 0.018, "Ga 4p": 0.42}}, "ground_state": {"method": "r²SCAN", "program": "our DFT code", "energy_above_hull_meV_per_atom": 19, "magnetic_order": "antiferromagnetic"}, "notes_on_the_results": {"notes": ["Within 1.5 eV of the Fermi level the density of states, per eV and atom and averaged over about 0.1 eV, is highest (1.20) at −0.55 eV. It stays above half of that from −1.63 to +0.08 eV, which reaches beyond those 1.5 eV. Within 1.5 eV of the Fermi level it is lowest (0.50) at +0.20 eV.", "The remaining notes are on the crystal's structure and ground state.", "The crystal's relaxation moved far from the starting structure.", "Against the structure on which the magnetic orders were first compared, the lowest one's relaxation strains the crystal by up to 1.6% and shifts atoms by up to 0.09 Å."]}, "run_times": {"this_property": ["Our DFT code, r²SCAN single point with density of states, with its SCF unconverged (28 atoms, 192 k-points, 768-point k-mesh for the density of states, spin-polarised): 16 min on 16 vCPUs (AMD EPYC).", "Our DFT code, r²SCAN single point with density of states (28 atoms, 192 k-points, 768-point k-mesh for the density of states, spin-polarised): 12 min on 32 vCPUs (Intel Xeon).", "Together these used 11 vCPU-hours."]}}